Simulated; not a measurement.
{"formula": "Ce2S5", "space_group": "P4_2/nmc", "property": "magnetic ground state among collinear orders", "method": {"name": "r²SCAN", "program": "dft", "known_error": "On compounds of Ce, Yb and the actinides in our tests, it told rightly whether a magnet has a net moment or is an antiferromagnet in 29 of 41, and gave moments to 30 of 43 that have no magnetic order. Its competing phases and elements may have used any of our builds. Put on one zero, their energies agreed within 0.13 meV per atom in nine of ten, but about one magnetic run in fifty ended in another state."}, "notes": ["The moments are spins alone, and a site's is that within a sphere whose radius is about 0.4 of its atom's shortest bond.", "A label such as S1 counts that element's sites, in the structure's order.", "r²SCAN leaves the 4f electron of trivalent Ce at the Fermi level, which can make an insulator a metal. A partly filled 4f shell has several states in r²SCAN, and a calculation can end in one that is up to 0.1 eV per atom above the lowest.", "The moment on Ce is the spin alone, without the orbital moment, which opposes the spin and is usually larger."], "caution": "Some of these results are doubtful; see the notes after them.", "values": {"magnetic_order": "antiferromagnetic", "kind_of_order_is_decided_in_this_method": false, "net_moment_μB_per_formula_unit": 0.0, "site_moments_μB": {"Ce": [0.46, -0.46], "S1": [0.04, -0.04]}, "list_of_orders": [{"order": "parallel spins (0.3 μB on Ce)", "energy_meV_per_magnetic_atom": -15.9}, {"order": "spins opposed in half of the Ce–Ce pairs at 4.26 Å, half at 4.80 Å, none at 5.19 Å and all at 5.23 Å (0.3 μB on Ce)", "energy_meV_per_magnetic_atom": -11.6}, {"order": "spins opposed in all of the Ce–Ce pairs at 4.26 Å, none at 4.80 Å, all at 5.19 Å and none at 5.23 Å (0.4 μB on only 3/4 of the Ce)", "energy_meV_per_magnetic_atom": -10.0}, {"order": "the ground state's order (spins opposed in none of the Ce–Ce pairs at 4.26 Å, all at 4.80 Å, all at 5.19 Å and none at 5.23 Å)", "energy_meV_per_magnetic_atom": -9.8}, {"order": "no moments", "energy_meV_per_magnetic_atom": 0}]}, "structure": {"origin_choice": 2, "cell": {"a": 5.238, "c": 10.506}, "sites": [["Ce", "4d", 0.25, 0.25, 0.1504], ["S", "2a", 0.75, 0.25, 0.75], ["S", "8g", 0.25, 0.5224, 0.897]], "relaxed_in": "r²SCAN", "starting_structure": "a guess, made by putting other elements into another crystal's structure, and relaxing or resizing it with learned potentials"}, "ground_state": {"method": "r²SCAN", "program": "dft", "energy_above_hull_meV_per_atom": 43}, "notes_on_the_results": {"notes": ["By their coarse meshes of k-points, the list's energies can be several meV off.", "The magnetic order is undecided, since the lowest states are too close to rank with confidence. One of them has a net moment of 0.8 μB per formula unit, and the values are for another. Spins are parallel out to 4.25 Å, and opposed in all of the Ce–Ce pairs at 4.87 Å and in 1/3 at 5.24 Å. The spins form (001) layers 2.1 to 3.2 Å apart, two up and two down. Only some starts reach its moments, and DFT often gives such a metal moments that the real one lacks, so this one's may not be real.", "This is the lowest state found from nine collinear starts. The list's distances and energies, per Ce, are from rougher runs with fewer k-points, on the structure relaxed from parallel spins. With the two compared states relaxed and with the full k-points, this state lies 2.4 meV per Ce below parallel spins. The list leaves out further states, from −9.0 up."]}}